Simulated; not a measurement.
{"formula": "Sc3MgZn4", "space_group": "I4/mmm", "property": "plasma frequency and Fermi velocity", "method": {"name": "r²SCAN", "program": "The DFT code and BoltzTraP2 26.3.1", "known_error": "In our tests on 28 metals, its plasma frequencies missed the measured ones by 13% in the median and were mostly too high, most of all in the magnets Fe and FeSn, at 1.7 and 2.6 times the measured."}, "notes": ["BoltzTraP2 interpolated the bands from 338 irreducible k-points. The sums over the Fermi surface are at 300 K, without spin–orbit coupling. The plasma frequency is Drude's, unscreened. All electrons are taken to have one mean free path λ, which isn't calculated. Correlations that make electrons heavier are left out."], "values": {"plasma_frequency_eV": 3.42, "rms_fermi_velocity_1e5_m_per_s": 4.56, "resistivity_times_mean_free_path_1e-16_ohm_m2": 21.2, "lowest_plasma_frequency_eV": 3.34, "highest_plasma_frequency_eV": 3.58, "resistivity_times_mean_free_path_along_best_axis_1e-16_ohm_m2": 18.3, "resistivity_times_mean_free_path_along_worst_axis_1e-16_ohm_m2": 23.1}, "structure": {"cell": {"a": 4.629, "c": 13.407}, "sites": [["Sc", "2a", 0, 0, 0], ["Sc", "4e", 0, 0, 0.2572], ["Mg", "2b", 0, 0, 0.5], ["Zn", "8g", 0, 0.5, 0.1213]], "relaxed_in": "r²SCAN", "starting_structure": "a guess, made by putting other elements into another crystal's structure, and relaxing or resizing it with learned potentials"}, "ground_state": {"method": "r²SCAN", "program": "dft", "energy_above_hull_meV_per_atom": 0, "magnetic_order": "none"}, "notes_on_the_results": {"notes": ["The plasma frequency is 3.34 eV in the ab plane and 3.58 along c, with a root mean square of 3.42. On their own k-mesh, these sums have 0.39 states per eV and atom at the Fermi level.", "The resistivity times λ is 23.1 × 10⁻¹⁶ Ω m² in the ab plane and 18.3 along c, with a harmonic mean of 21.2."]}, "run_times": {"this_property": ["r²SCAN single point with band energies, 2 runs (8 atoms, 288 k-points): 11 s (bands at 60 k-points) and 16 s (bands at 153 k-points) on 4 vCPUs (AMD EPYC).", "r²SCAN single point with band energies, 3 runs (8 atoms, 288 k-points): from 7 s (bands at 320 k-points) to 15 s (bands at 338 k-points) on 16 vCPUs (AMD EPYC), summing to 30 s.", "BoltzTraP2, band interpolation and Boltzmann transport, 3 runs (8 atoms, 5 bands): from 5 s (60 irreducible k-points) to 6 s (338 irreducible k-points) on 4 vCPUs (Intel Xeon), summing to 16 s.", "Together these used 11 vCPU-minutes."]}}